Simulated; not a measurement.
{"series": "Thermal ALD on Rh(100) with SiH4", "what_changes": "the metal's precursor", "about": "These values are gathered from the members' own records, and the series may have further members that aren't given here. A pair of members is compared in the methods that have both. The methods disagree on it if two put it in opposite orders, each by more than any stated margin, and it's otherwise too close to tell if one is within that margin. Signs are counted likewise. A percentage is null where the mean size is within the margin. Agreement between methods doesn't show that they're right.", "quantities": [{"quantity": "the lowest temperature at which the film grows, limited or not, in K", "methods_and_checks": ["Our own mean-field simulations of thermal ALD on one face of the film, every 25 °C from 50 to 650 °C, with rate constants from plane-wave DFT: rev-vdW-DF2's structures and vibrations, and each functional's single points. Doses are 10 Pa of the precursor for 2 s and 100 Pa of each co-reactant for 10 s. optB88-vdW is close kin to rev-vdW-DF2, and RPBE has no dispersion, which can give a molecule a false barrier to landing. The model has only the film's own surface and buries free carbon only where a quantity says so, so it can miss the decomposition that ends a real window. It assumes that by-products never return, so that an uphill cycle can run, that a dose of Si or B limits itself, and that just one layer of a compound film can react in a cycle, and mixes freely. It also assumes that H and a co-reactant's own species don't crowd the precursor's, though in DFT's layers they do. Many windows rest on that, so a note gives rev-vdW-DF2's value with shared crowding where it differs. Each cycle has its own list of steps, whose choice can change a carbon-bearing precursor's growth hundreds of times, and decide whether there is any. A full layer can jam, since a step's products need their whole size in it, which can give a false lack of growth. Growth can be very sensitive to those sizes: making one residue 7% smaller cut one cycle's a hundredfold, and giving fragments that differ only in H their own sizes, in place of one, moved some onsets by over 200 K, in several functionals alike. Growth counts as the film's where it's near its composition, the precursor doesn't go on depositing with its residues, and no one foreign solid stays favoured, with over one atom a nm² of its foreign elements on the face, through all the doses (in unlimited growth, the precursor's) of the last cycle, or of most of the last ones where they swing. One usually is after some dose, so a real film may be impure. Growth doesn't count as self-limited where a longer dose of the precursor, or of a co-reactant with Al or Zn, was found to raise the deposit steeply, to several layers. All four functionals put every checked deposition from a halide, a carbonyl or RuO4 too far uphill, by about half of its enthalpy's mean size, so a lack of growth, or etching, may be false even where they agree. This model missed our pass mark against published processes (70% of each outcome right, and temperatures within 50 K, better than guessing their median and 75% in order). So did an earlier version, whose cases guided its changes. It ran at its own doses, on flat faces, and is fitted to no case, but wasn't built blind to any. Growth counted, self-limited or not, at any temperature that the paper tried, unless one foreign solid stayed favoured. The figures are rev-vdW-DF2's. Its new cases are too few for a pass. Of 6 processes that grew the metal, it grew it in 3, but all of those are just old cases with one more dose. In 6 that grew an oxide or a nitride, it grew no metal, but nothing else either. For 7 precursors, its temperatures of decomposition were a mean 219 K from the published ones (42% of the absolute temperature; +162 K with its sign), or 120 K (23%; +40 K) if their carbon can become graphite, against 85 K for guessing their median. Many of the published ones are only upper bounds, and one is disputed. On the old cases, which are no test of the changes, it grew the metal in 19 of the 24 that did (RPBE in 4, and rev-vdW-DF2 in 2 if every adsorbate crowds every other), and wrongly in 3 of the 11 that didn't. It was off by 78 K (16%; +58 K) in 18 lowest reported temperatures of growth, against 47 K for guessing, and by 267 K (50%; +255 K) in 8 of decomposition, or 126 K (24%; +37 K) with graphite, against 86 K. Temperatures outside 50 to 650 °C count as those ends, and without graphite 9 of the 15 precursors didn't decompose below 650 °C. Most of the processes that grew the metal burn the ligands of Ru, Rh or Ir, and none confirms the model's growth from a chloride, or of a silicide or an aluminide. The model also missed our pass mark on published processes for Co, Cu, Ni, Pt, W and four nitrides, with no silicide or aluminide among them. They were listed beforehand, but the model was then changed after runs on closely related cycles, and a few weren't calculated. In rev-vdW-DF2 it grew the metal in 13 of 15 that did (7 if every adsorbate crowds every other, and 4 in RPBE), though two of those were only a Cu precursor's own decomposition. The count stayed at 13 until more of nitrogen's steps were added, which made it 14, but that came after these results had been seen, so the gain is no test. It grew the metal in just 2 of 12 more that had been set aside as poorer tests. It grew a conducting nitride in 2 of 10 that did, and only from 450 °C. Of 28 that gave an oxide, another nitride or nothing, it wrongly grew the conductor in 11 (4 with that crowding), and nothing in 14. With O₂ or O₃ as the only co-reactant, all 12 processes of Co, Cu, Ni and W really gave oxides, but it gave the metal in 7. It was off by a mean 122 K (23% of the absolute temperature; +89 K with its sign) in 11 lowest reported temperatures of growth, most of all on the nitrides, against 79 K for guessing their median. In 11 temperatures of decomposition, many only bounds and none on Cu or Ni, it was off by 264 K (51%; +264 K), or 135 K (26%; +84 K) with graphite, against 66 K. Those figures count as 650 °C the 2 that didn't grow below that, and the 7 that didn't decompose (1 with graphite)."], "members": [{"member": "Rh(C2H4)2(acac)", "note": "None up to 923 K in rev-vdW-DF2, r²SCAN+rVV10, optB88-vdW and RPBE. The precursor's carbon has no sink in the model's main runs, so any that stays shuts the face, and limits the growth by assumption. A lack of deposition by the precursor alone, or a window's upper end, is therefore no sign that it's stable. In the other limit, if its carbon can also become graphite with no barrier, which may be too easy, the precursor alone first goes on depositing at 175 °C in rev-vdW-DF2. Only bare C atoms and chains become graphite, so any other fragments can jam the face, and delay that by over 100 K."}, {"member": "Rh(acac)(CO)2", "note": "None up to 923 K in rev-vdW-DF2, r²SCAN+rVV10, optB88-vdW and RPBE. The precursor's carbon has no sink in the model's main runs, so any that stays shuts the face, and limits the growth by assumption. A lack of deposition by the precursor alone, or a window's upper end, is therefore no sign that it's stable. In the other limit, if its carbon can also become graphite with no barrier, which may be too easy, the precursor alone first goes on depositing at 125 °C in rev-vdW-DF2. Only bare C atoms and chains become graphite, so any other fragments can jam the face, and delay that by over 100 K. Near or below the simulated amounts of C*, DFT's layers rebuild the face or react, so their saturation is unsure, and a real face may go on reacting."}, {"member": "Rh(acac)(cod)", "note": "None up to 923 K in rev-vdW-DF2, r²SCAN+rVV10, optB88-vdW and RPBE. The precursor's carbon has no sink in the model's main runs, so any that stays shuts the face, and limits the growth by assumption. A lack of deposition by the precursor alone, or a window's upper end, is therefore no sign that it's stable. In the other limit, if its carbon can also become graphite with no barrier, which may be too easy, the precursor alone first goes on depositing at 275 °C in rev-vdW-DF2. Only bare C atoms and chains become graphite, so any other fragments can jam the face, and delay that by over 100 K. Near or below the simulated amounts of C*, DFT's layers rebuild the face or react, so their saturation is unsure, and a real face may go on reacting."}, {"member": "Rh(acac)3", "note": "None up to 923 K in rev-vdW-DF2, r²SCAN+rVV10, optB88-vdW and RPBE. The precursor's carbon has no sink in the model's main runs, so any that stays shuts the face, and limits the growth by assumption. A lack of deposition by the precursor alone, or a window's upper end, is therefore no sign that it's stable. In the other limit, if its carbon can also become graphite with no barrier, which may be too easy, the precursor alone first goes on depositing at 225 °C in rev-vdW-DF2. Only bare C atoms and chains become graphite, so any other fragments can jam the face, and delay that by over 100 K."}, {"member": "Rh(hfac)(CO)2", "note": "None up to 923 K in rev-vdW-DF2, r²SCAN+rVV10, optB88-vdW and RPBE. The precursor's carbon has no sink in the model's main runs, so any that stays shuts the face, and limits the growth by assumption. A lack of deposition by the precursor alone, or a window's upper end, is therefore no sign that it's stable. In the other limit, if its carbon can also become graphite with no barrier, which may be too easy, the precursor alone still stops up to 650 °C in rev-vdW-DF2. Other residues, or fragments that don't reach bare C, can still shut the face, so that is no sign of stability either."}, {"member": "[RhCl(CO)2]2", "note": "With shared crowding, none. The cycles already deposit from 323 K in rev-vdW-DF2 (solid Si), 348 K in r²SCAN+rVV10 (solid Rh3Si4), 323 K in optB88-vdW (solid RhSi) and 323 K in RPBE (solid Rh3Si4), and only the favouring of that solid keeps this from counting. How much of it would form wasn't calculated. The precursor's carbon has no sink in the model's main runs, so any that stays shuts the face, and limits the growth by assumption. A lack of deposition by the precursor alone, or a window's upper end, is therefore no sign that it's stable. In the other limit, if its carbon can also become graphite with no barrier, which may be too easy, the precursor alone first goes on depositing at 200 °C in rev-vdW-DF2. Only bare C atoms and chains become graphite, so any other fragments can jam the face, and delay that by over 100 K. RhCl3 (which is assumed to be as volatile as RhI3) leaves as fast as its vapour pressure in the model allows at 475 to 575 °C in rev-vdW-DF2; 550 to 650 °C in r²SCAN+rVV10; 525 to 650 °C in optB88-vdW. That rate is an upper bound, and the pressure can be several powers of ten off, so any etching, onset or end of growth there is unsure. At 125 to 200 °C in rev-vdW-DF2; 150 to 275 °C in r²SCAN+rVV10; 125 to 200 °C in optB88-vdW; 75 to 175 °C in RPBE growth counts as unlimited only because it's over 30 atoms a nm². It may be saturated, since one layer of Si or B can reduce about 70. At 50 °C in RPBE the cycles don't settle, but swing, and their mean is given. Such swings need the model's uniform layer, and may not be real.", "rev-vdW-DF2": 523.0, "r²SCAN+rVV10": 573.0, "optB88-vdW": 498.0, "RPBE": 448.0}, {"member": "[RhCl(PF3)2]2", "note": "None up to 923 K in rev-vdW-DF2 and r²SCAN+rVV10. The cycles already deposit from 323 K in rev-vdW-DF2 (solid RhSi), 323 K in r²SCAN+rVV10 (solid Rh2Si), 323 K in optB88-vdW (solid RhSi) and 373 K in RPBE (solid RhSi), and only the favouring of that solid keeps this from counting. How much of it would form wasn't calculated. At 75 to 200 °C in rev-vdW-DF2; 50 to 250 °C in r²SCAN+rVV10; 50 to 225 °C in optB88-vdW; 100 to 350 °C in RPBE growth counts as unlimited only because it's over 30 atoms a nm². It may be saturated, since one layer of Si or B can reduce about 70. Growth counts as self-limited at 225 to 400 °C in rev-vdW-DF2; 275 to 500 °C in r²SCAN+rVV10; 250 to 400 °C in optB88-vdW, though it's unlimited at a lower temperature. Only thresholds tell the two apart, so it may still rise in step with the dose.", "optB88-vdW": 623.0, "RPBE": 523.0}], "agreement": {"margin": 25.0, "all methods but RPBE": {"on_each_member's_sign": {"agree": 1, "disagree": 0}, "on_each_pair's_order": {"agree": 0, "disagree": 0}}, "all methods": {"on_each_member's_sign": {"agree": 2, "disagree": 0}, "on_each_pair's_order": {"agree": 1, "disagree": 0}}, "RPBE against optB88-vdW": {"on_each_member's_sign": {"agree": 2, "disagree": 0}, "on_each_pair's_order": {"agree": 1, "disagree": 0}, "mean_difference": -75.0, "mean_absolute_difference_as_percent_of_the_mean_size": 13.4, "mean_absolute_difference_in_changes_between_members_as_percent_of_their_mean_size": 40.0}}}, {"quantity": "the lowest temperature at which the precursor by itself goes on depositing its metal, or a carbide, nitride, oxide or phosphide of it, in K", "methods_and_checks": ["Our own mean-field simulations of thermal ALD on one face of the film, every 25 °C from 50 to 650 °C, with rate constants from plane-wave DFT: rev-vdW-DF2's structures and vibrations, and each functional's single points. Doses are 10 Pa of the precursor for 2 s and 100 Pa of each co-reactant for 10 s. optB88-vdW is close kin to rev-vdW-DF2, and RPBE has no dispersion, which can give a molecule a false barrier to landing. The model has only the film's own surface and buries free carbon only where a quantity says so, so it can miss the decomposition that ends a real window. It assumes that by-products never return, so that an uphill cycle can run, that a dose of Si or B limits itself, and that just one layer of a compound film can react in a cycle, and mixes freely. It also assumes that H and a co-reactant's own species don't crowd the precursor's, though in DFT's layers they do. Many windows rest on that, so a note gives rev-vdW-DF2's value with shared crowding where it differs. Each cycle has its own list of steps, whose choice can change a carbon-bearing precursor's growth hundreds of times, and decide whether there is any. A full layer can jam, since a step's products need their whole size in it, which can give a false lack of growth. Growth can be very sensitive to those sizes: making one residue 7% smaller cut one cycle's a hundredfold, and giving fragments that differ only in H their own sizes, in place of one, moved some onsets by over 200 K, in several functionals alike. Growth counts as the film's where it's near its composition, the precursor doesn't go on depositing with its residues, and no one foreign solid stays favoured, with over one atom a nm² of its foreign elements on the face, through all the doses (in unlimited growth, the precursor's) of the last cycle, or of most of the last ones where they swing. One usually is after some dose, so a real film may be impure. Growth doesn't count as self-limited where a longer dose of the precursor, or of a co-reactant with Al or Zn, was found to raise the deposit steeply, to several layers. All four functionals put every checked deposition from a halide, a carbonyl or RuO4 too far uphill, by about half of its enthalpy's mean size, so a lack of growth, or etching, may be false even where they agree. This model missed our pass mark against published processes (70% of each outcome right, and temperatures within 50 K, better than guessing their median and 75% in order). So did an earlier version, whose cases guided its changes. It ran at its own doses, on flat faces, and is fitted to no case, but wasn't built blind to any. Growth counted, self-limited or not, at any temperature that the paper tried, unless one foreign solid stayed favoured. The figures are rev-vdW-DF2's. Its new cases are too few for a pass. Of 6 processes that grew the metal, it grew it in 3, but all of those are just old cases with one more dose. In 6 that grew an oxide or a nitride, it grew no metal, but nothing else either. For 7 precursors, its temperatures of decomposition were a mean 219 K from the published ones (42% of the absolute temperature; +162 K with its sign), or 120 K (23%; +40 K) if their carbon can become graphite, against 85 K for guessing their median. Many of the published ones are only upper bounds, and one is disputed. On the old cases, which are no test of the changes, it grew the metal in 19 of the 24 that did (RPBE in 4, and rev-vdW-DF2 in 2 if every adsorbate crowds every other), and wrongly in 3 of the 11 that didn't. It was off by 78 K (16%; +58 K) in 18 lowest reported temperatures of growth, against 47 K for guessing, and by 267 K (50%; +255 K) in 8 of decomposition, or 126 K (24%; +37 K) with graphite, against 86 K. Temperatures outside 50 to 650 °C count as those ends, and without graphite 9 of the 15 precursors didn't decompose below 650 °C. Most of the processes that grew the metal burn the ligands of Ru, Rh or Ir, and none confirms the model's growth from a chloride, or of a silicide or an aluminide. The model also missed our pass mark on published processes for Co, Cu, Ni, Pt, W and four nitrides, with no silicide or aluminide among them. They were listed beforehand, but the model was then changed after runs on closely related cycles, and a few weren't calculated. In rev-vdW-DF2 it grew the metal in 13 of 15 that did (7 if every adsorbate crowds every other, and 4 in RPBE), though two of those were only a Cu precursor's own decomposition. The count stayed at 13 until more of nitrogen's steps were added, which made it 14, but that came after these results had been seen, so the gain is no test. It grew the metal in just 2 of 12 more that had been set aside as poorer tests. It grew a conducting nitride in 2 of 10 that did, and only from 450 °C. Of 28 that gave an oxide, another nitride or nothing, it wrongly grew the conductor in 11 (4 with that crowding), and nothing in 14. With O₂ or O₃ as the only co-reactant, all 12 processes of Co, Cu, Ni and W really gave oxides, but it gave the metal in 7. It was off by a mean 122 K (23% of the absolute temperature; +89 K with its sign) in 11 lowest reported temperatures of growth, most of all on the nitrides, against 79 K for guessing their median. In 11 temperatures of decomposition, many only bounds and none on Cu or Ni, it was off by 264 K (51%; +264 K), or 135 K (26%; +84 K) with graphite, against 66 K. Those figures count as 650 °C the 2 that didn't grow below that, and the 7 that didn't decompose (1 with graphite)."], "members": [{"member": "Rh(C2H4)2(acac)", "note": "No temperature can be given in rev-vdW-DF2, r²SCAN+rVV10, optB88-vdW and RPBE. The precursor's carbon has no sink in the model's main runs, so any that stays shuts the face, and limits the growth by assumption. A lack of deposition by the precursor alone, or a window's upper end, is therefore no sign that it's stable. In the other limit, if its carbon can also become graphite with no barrier, which may be too easy, the precursor alone first goes on depositing at 175 °C in rev-vdW-DF2. Only bare C atoms and chains become graphite, so any other fragments can jam the face, and delay that by over 100 K."}, {"member": "Rh(acac)(CO)2", "note": "No temperature can be given in rev-vdW-DF2, r²SCAN+rVV10, optB88-vdW and RPBE. The precursor's carbon has no sink in the model's main runs, so any that stays shuts the face, and limits the growth by assumption. A lack of deposition by the precursor alone, or a window's upper end, is therefore no sign that it's stable. In the other limit, if its carbon can also become graphite with no barrier, which may be too easy, the precursor alone first goes on depositing at 125 °C in rev-vdW-DF2. Only bare C atoms and chains become graphite, so any other fragments can jam the face, and delay that by over 100 K. Near or below the simulated amounts of C*, DFT's layers rebuild the face or react, so their saturation is unsure, and a real face may go on reacting."}, {"member": "Rh(acac)(cod)", "note": "No temperature can be given in rev-vdW-DF2, r²SCAN+rVV10, optB88-vdW and RPBE. The precursor's carbon has no sink in the model's main runs, so any that stays shuts the face, and limits the growth by assumption. A lack of deposition by the precursor alone, or a window's upper end, is therefore no sign that it's stable. In the other limit, if its carbon can also become graphite with no barrier, which may be too easy, the precursor alone first goes on depositing at 275 °C in rev-vdW-DF2. Only bare C atoms and chains become graphite, so any other fragments can jam the face, and delay that by over 100 K. Near or below the simulated amounts of C*, DFT's layers rebuild the face or react, so their saturation is unsure, and a real face may go on reacting."}, {"member": "Rh(acac)3", "note": "No temperature can be given in rev-vdW-DF2, r²SCAN+rVV10, optB88-vdW and RPBE. The precursor's carbon has no sink in the model's main runs, so any that stays shuts the face, and limits the growth by assumption. A lack of deposition by the precursor alone, or a window's upper end, is therefore no sign that it's stable. In the other limit, if its carbon can also become graphite with no barrier, which may be too easy, the precursor alone first goes on depositing at 225 °C in rev-vdW-DF2. Only bare C atoms and chains become graphite, so any other fragments can jam the face, and delay that by over 100 K."}, {"member": "Rh(hfac)(CO)2", "note": "No temperature can be given in rev-vdW-DF2, r²SCAN+rVV10, optB88-vdW and RPBE. The precursor's carbon has no sink in the model's main runs, so any that stays shuts the face, and limits the growth by assumption. A lack of deposition by the precursor alone, or a window's upper end, is therefore no sign that it's stable. In the other limit, if its carbon can also become graphite with no barrier, which may be too easy, the precursor alone still stops up to 650 °C in rev-vdW-DF2. Other residues, or fragments that don't reach bare C, can still shut the face, so that is no sign of stability either."}, {"member": "[RhCl(CO)2]2", "note": "The precursor's carbon has no sink in the model's main runs, so any that stays shuts the face, and limits the growth by assumption. A lack of deposition by the precursor alone, or a window's upper end, is therefore no sign that it's stable. In the other limit, if its carbon can also become graphite with no barrier, which may be too easy, the precursor alone first goes on depositing at 200 °C in rev-vdW-DF2. Only bare C atoms and chains become graphite, so any other fragments can jam the face, and delay that by over 100 K. RhCl3 (which is assumed to be as volatile as RhI3) leaves as fast as its vapour pressure in the model allows at 475 to 575 °C in rev-vdW-DF2; 550 to 650 °C in r²SCAN+rVV10; 525 to 650 °C in optB88-vdW. That rate is an upper bound, and the pressure can be several powers of ten off, so any etching, onset or end of growth there is unsure.", "rev-vdW-DF2": 473.0, "r²SCAN+rVV10": 548.0, "optB88-vdW": 473.0, "RPBE": 448.0}, {"member": "[RhCl(PF3)2]2", "rev-vdW-DF2": 623.0, "r²SCAN+rVV10": 698.0, "optB88-vdW": 648.0, "RPBE": 598.0}], "agreement": {"margin": 25.0, "all methods but RPBE": {"on_each_member's_sign": {"agree": 2, "disagree": 0}, "on_each_pair's_order": {"agree": 1, "disagree": 0}}, "all methods": {"on_each_member's_sign": {"agree": 2, "disagree": 0}, "on_each_pair's_order": {"agree": 1, "disagree": 0}}, "r²SCAN+rVV10 against rev-vdW-DF2": {"on_each_member's_sign": {"agree": 2, "disagree": 0}, "on_each_pair's_order": {"agree": 1, "disagree": 0}, "mean_difference": 75.0, "mean_absolute_difference_as_percent_of_the_mean_size": 13.7, "mean_absolute_difference_in_changes_between_members_as_percent_of_their_mean_size": 0.0}, "optB88-vdW against rev-vdW-DF2": {"on_each_member's_sign": {"agree": 2, "disagree": 0}, "on_each_pair's_order": {"agree": 1, "disagree": 0}, "mean_difference": 12.5, "mean_absolute_difference_as_percent_of_the_mean_size": 2.3, "mean_absolute_difference_in_changes_between_members_as_percent_of_their_mean_size": 16.7}, "RPBE against rev-vdW-DF2": {"on_each_member's_sign": {"agree": 2, "disagree": 0}, "on_each_pair's_order": {"agree": 1, "disagree": 0}, "mean_difference": -25.0, "mean_absolute_difference_as_percent_of_the_mean_size": 4.6, "mean_absolute_difference_in_changes_between_members_as_percent_of_their_mean_size": 0.0}}}, {"quantity": "the lowest temperature at which one dose of the precursor by itself leaves a C atom a nm² in broken ligands, in K", "methods_and_checks": ["Our own mean-field simulations of thermal ALD on one face of the film, every 25 °C from 50 to 650 °C, with rate constants from plane-wave DFT: rev-vdW-DF2's structures and vibrations, and each functional's single points. Doses are 10 Pa of the precursor for 2 s and 100 Pa of each co-reactant for 10 s. optB88-vdW is close kin to rev-vdW-DF2, and RPBE has no dispersion, which can give a molecule a false barrier to landing. The model has only the film's own surface and buries free carbon only where a quantity says so, so it can miss the decomposition that ends a real window. It assumes that by-products never return, so that an uphill cycle can run, that a dose of Si or B limits itself, and that just one layer of a compound film can react in a cycle, and mixes freely. It also assumes that H and a co-reactant's own species don't crowd the precursor's, though in DFT's layers they do. Many windows rest on that, so a note gives rev-vdW-DF2's value with shared crowding where it differs. Each cycle has its own list of steps, whose choice can change a carbon-bearing precursor's growth hundreds of times, and decide whether there is any. A full layer can jam, since a step's products need their whole size in it, which can give a false lack of growth. Growth can be very sensitive to those sizes: making one residue 7% smaller cut one cycle's a hundredfold, and giving fragments that differ only in H their own sizes, in place of one, moved some onsets by over 200 K, in several functionals alike. Growth counts as the film's where it's near its composition, the precursor doesn't go on depositing with its residues, and no one foreign solid stays favoured, with over one atom a nm² of its foreign elements on the face, through all the doses (in unlimited growth, the precursor's) of the last cycle, or of most of the last ones where they swing. One usually is after some dose, so a real film may be impure. Growth doesn't count as self-limited where a longer dose of the precursor, or of a co-reactant with Al or Zn, was found to raise the deposit steeply, to several layers. All four functionals put every checked deposition from a halide, a carbonyl or RuO4 too far uphill, by about half of its enthalpy's mean size, so a lack of growth, or etching, may be false even where they agree. This model missed our pass mark against published processes (70% of each outcome right, and temperatures within 50 K, better than guessing their median and 75% in order). So did an earlier version, whose cases guided its changes. It ran at its own doses, on flat faces, and is fitted to no case, but wasn't built blind to any. Growth counted, self-limited or not, at any temperature that the paper tried, unless one foreign solid stayed favoured. The figures are rev-vdW-DF2's. Its new cases are too few for a pass. Of 6 processes that grew the metal, it grew it in 3, but all of those are just old cases with one more dose. In 6 that grew an oxide or a nitride, it grew no metal, but nothing else either. For 7 precursors, its temperatures of decomposition were a mean 219 K from the published ones (42% of the absolute temperature; +162 K with its sign), or 120 K (23%; +40 K) if their carbon can become graphite, against 85 K for guessing their median. Many of the published ones are only upper bounds, and one is disputed. On the old cases, which are no test of the changes, it grew the metal in 19 of the 24 that did (RPBE in 4, and rev-vdW-DF2 in 2 if every adsorbate crowds every other), and wrongly in 3 of the 11 that didn't. It was off by 78 K (16%; +58 K) in 18 lowest reported temperatures of growth, against 47 K for guessing, and by 267 K (50%; +255 K) in 8 of decomposition, or 126 K (24%; +37 K) with graphite, against 86 K. Temperatures outside 50 to 650 °C count as those ends, and without graphite 9 of the 15 precursors didn't decompose below 650 °C. Most of the processes that grew the metal burn the ligands of Ru, Rh or Ir, and none confirms the model's growth from a chloride, or of a silicide or an aluminide. The model also missed our pass mark on published processes for Co, Cu, Ni, Pt, W and four nitrides, with no silicide or aluminide among them. They were listed beforehand, but the model was then changed after runs on closely related cycles, and a few weren't calculated. In rev-vdW-DF2 it grew the metal in 13 of 15 that did (7 if every adsorbate crowds every other, and 4 in RPBE), though two of those were only a Cu precursor's own decomposition. The count stayed at 13 until more of nitrogen's steps were added, which made it 14, but that came after these results had been seen, so the gain is no test. It grew the metal in just 2 of 12 more that had been set aside as poorer tests. It grew a conducting nitride in 2 of 10 that did, and only from 450 °C. Of 28 that gave an oxide, another nitride or nothing, it wrongly grew the conductor in 11 (4 with that crowding), and nothing in 14. With O₂ or O₃ as the only co-reactant, all 12 processes of Co, Cu, Ni and W really gave oxides, but it gave the metal in 7. It was off by a mean 122 K (23% of the absolute temperature; +89 K with its sign) in 11 lowest reported temperatures of growth, most of all on the nitrides, against 79 K for guessing their median. In 11 temperatures of decomposition, many only bounds and none on Cu or Ni, it was off by 264 K (51%; +264 K), or 135 K (26%; +84 K) with graphite, against 66 K. Those figures count as 650 °C the 2 that didn't grow below that, and the 7 that didn't decompose (1 with graphite)."], "members": [{"member": "Rh(C2H4)2(acac)", "note": "None up to 923 K in RPBE. Perhaps lower in rev-vdW-DF2, r²SCAN+rVV10 and optB88-vdW. The precursor's carbon has no sink in the model's main runs, so any that stays shuts the face, and limits the growth by assumption. A lack of deposition by the precursor alone, or a window's upper end, is therefore no sign that it's stable. In the other limit, if its carbon can also become graphite with no barrier, which may be too easy, the precursor alone first goes on depositing at 175 °C in rev-vdW-DF2. Only bare C atoms and chains become graphite, so any other fragments can jam the face, and delay that by over 100 K.", "rev-vdW-DF2": 323.0, "r²SCAN+rVV10": 323.0, "optB88-vdW": 323.0}, {"member": "Rh(acac)(CO)2", "note": "Perhaps lower in rev-vdW-DF2, r²SCAN+rVV10, optB88-vdW and RPBE. The precursor's carbon has no sink in the model's main runs, so any that stays shuts the face, and limits the growth by assumption. A lack of deposition by the precursor alone, or a window's upper end, is therefore no sign that it's stable. In the other limit, if its carbon can also become graphite with no barrier, which may be too easy, the precursor alone first goes on depositing at 125 °C in rev-vdW-DF2. Only bare C atoms and chains become graphite, so any other fragments can jam the face, and delay that by over 100 K. Near or below the simulated amounts of C*, DFT's layers rebuild the face or react, so their saturation is unsure, and a real face may go on reacting.", "rev-vdW-DF2": 323.0, "r²SCAN+rVV10": 323.0, "optB88-vdW": 323.0, "RPBE": 323.0}, {"member": "Rh(acac)(cod)", "note": "None up to 923 K in RPBE. Perhaps lower in rev-vdW-DF2, r²SCAN+rVV10 and optB88-vdW. The precursor's carbon has no sink in the model's main runs, so any that stays shuts the face, and limits the growth by assumption. A lack of deposition by the precursor alone, or a window's upper end, is therefore no sign that it's stable. In the other limit, if its carbon can also become graphite with no barrier, which may be too easy, the precursor alone first goes on depositing at 275 °C in rev-vdW-DF2. Only bare C atoms and chains become graphite, so any other fragments can jam the face, and delay that by over 100 K. Near or below the simulated amounts of C*, DFT's layers rebuild the face or react, so their saturation is unsure, and a real face may go on reacting.", "rev-vdW-DF2": 323.0, "r²SCAN+rVV10": 323.0, "optB88-vdW": 323.0}, {"member": "Rh(acac)3", "note": "None up to 923 K in RPBE. Perhaps lower in rev-vdW-DF2, r²SCAN+rVV10 and optB88-vdW. The precursor's carbon has no sink in the model's main runs, so any that stays shuts the face, and limits the growth by assumption. A lack of deposition by the precursor alone, or a window's upper end, is therefore no sign that it's stable. In the other limit, if its carbon can also become graphite with no barrier, which may be too easy, the precursor alone first goes on depositing at 225 °C in rev-vdW-DF2. Only bare C atoms and chains become graphite, so any other fragments can jam the face, and delay that by over 100 K.", "rev-vdW-DF2": 323.0, "r²SCAN+rVV10": 323.0, "optB88-vdW": 323.0}, {"member": "Rh(hfac)(CO)2", "note": "Perhaps lower in rev-vdW-DF2, r²SCAN+rVV10, optB88-vdW and RPBE. The precursor's carbon has no sink in the model's main runs, so any that stays shuts the face, and limits the growth by assumption. A lack of deposition by the precursor alone, or a window's upper end, is therefore no sign that it's stable. In the other limit, if its carbon can also become graphite with no barrier, which may be too easy, the precursor alone still stops up to 650 °C in rev-vdW-DF2. Other residues, or fragments that don't reach bare C, can still shut the face, so that is no sign of stability either.", "rev-vdW-DF2": 323.0, "r²SCAN+rVV10": 323.0, "optB88-vdW": 323.0, "RPBE": 323.0}, {"member": "[RhCl(CO)2]2", "note": "None up to 923 K in rev-vdW-DF2, r²SCAN+rVV10, optB88-vdW and RPBE. The precursor's carbon has no sink in the model's main runs, so any that stays shuts the face, and limits the growth by assumption. A lack of deposition by the precursor alone, or a window's upper end, is therefore no sign that it's stable. In the other limit, if its carbon can also become graphite with no barrier, which may be too easy, the precursor alone first goes on depositing at 200 °C in rev-vdW-DF2. Only bare C atoms and chains become graphite, so any other fragments can jam the face, and delay that by over 100 K. RhCl3 (which is assumed to be as volatile as RhI3) leaves as fast as its vapour pressure in the model allows at 475 to 575 °C in rev-vdW-DF2; 550 to 650 °C in r²SCAN+rVV10; 525 to 650 °C in optB88-vdW. That rate is an upper bound, and the pressure can be several powers of ten off, so any etching, onset or end of growth there is unsure."}], "agreement": {"margin": 25.0, "all methods but RPBE": {"on_each_member's_sign": {"agree": 5, "disagree": 0}, "on_each_pair's_order": {"agree": 0, "disagree": 0, "too_close_to_tell": 10}}, "all methods": {"on_each_member's_sign": {"agree": 5, "disagree": 0}, "on_each_pair's_order": {"agree": 0, "disagree": 0, "too_close_to_tell": 10}}, "r²SCAN+rVV10 against rev-vdW-DF2": {"on_each_member's_sign": {"agree": 5, "disagree": 0}, "on_each_pair's_order": {"agree": 0, "disagree": 0, "too_close_to_tell": 10}, "mean_difference": 0.0, "mean_absolute_difference_as_percent_of_the_mean_size": 0.0, "mean_absolute_difference_in_changes_between_members_as_percent_of_their_mean_size": null}, "optB88-vdW against rev-vdW-DF2": {"on_each_member's_sign": {"agree": 5, "disagree": 0}, "on_each_pair's_order": {"agree": 0, "disagree": 0, "too_close_to_tell": 10}, "mean_difference": 0.0, "mean_absolute_difference_as_percent_of_the_mean_size": 0.0, "mean_absolute_difference_in_changes_between_members_as_percent_of_their_mean_size": null}, "RPBE against rev-vdW-DF2": {"on_each_member's_sign": {"agree": 2, "disagree": 0}, "on_each_pair's_order": {"agree": 0, "disagree": 0, "too_close_to_tell": 1}, "mean_difference": 0.0, "mean_absolute_difference_as_percent_of_the_mean_size": 0.0, "mean_absolute_difference_in_changes_between_members_as_percent_of_their_mean_size": null}}}, {"quantity": "the lowest temperature at which the precursor by itself goes on depositing if its carbon can also become graphite with no barrier, in K", "methods_and_checks": ["Our own mean-field simulations of thermal ALD on one face of the film, every 25 °C from 50 to 650 °C, with rate constants from plane-wave DFT: rev-vdW-DF2's structures and vibrations, and each functional's single points. Doses are 10 Pa of the precursor for 2 s and 100 Pa of each co-reactant for 10 s. optB88-vdW is close kin to rev-vdW-DF2, and RPBE has no dispersion, which can give a molecule a false barrier to landing. The model has only the film's own surface and buries free carbon only where a quantity says so, so it can miss the decomposition that ends a real window. It assumes that by-products never return, so that an uphill cycle can run, that a dose of Si or B limits itself, and that just one layer of a compound film can react in a cycle, and mixes freely. It also assumes that H and a co-reactant's own species don't crowd the precursor's, though in DFT's layers they do. Many windows rest on that, so a note gives rev-vdW-DF2's value with shared crowding where it differs. Each cycle has its own list of steps, whose choice can change a carbon-bearing precursor's growth hundreds of times, and decide whether there is any. A full layer can jam, since a step's products need their whole size in it, which can give a false lack of growth. Growth can be very sensitive to those sizes: making one residue 7% smaller cut one cycle's a hundredfold, and giving fragments that differ only in H their own sizes, in place of one, moved some onsets by over 200 K, in several functionals alike. Growth counts as the film's where it's near its composition, the precursor doesn't go on depositing with its residues, and no one foreign solid stays favoured, with over one atom a nm² of its foreign elements on the face, through all the doses (in unlimited growth, the precursor's) of the last cycle, or of most of the last ones where they swing. One usually is after some dose, so a real film may be impure. Growth doesn't count as self-limited where a longer dose of the precursor, or of a co-reactant with Al or Zn, was found to raise the deposit steeply, to several layers. All four functionals put every checked deposition from a halide, a carbonyl or RuO4 too far uphill, by about half of its enthalpy's mean size, so a lack of growth, or etching, may be false even where they agree. This model missed our pass mark against published processes (70% of each outcome right, and temperatures within 50 K, better than guessing their median and 75% in order). So did an earlier version, whose cases guided its changes. It ran at its own doses, on flat faces, and is fitted to no case, but wasn't built blind to any. Growth counted, self-limited or not, at any temperature that the paper tried, unless one foreign solid stayed favoured. The figures are rev-vdW-DF2's. Its new cases are too few for a pass. Of 6 processes that grew the metal, it grew it in 3, but all of those are just old cases with one more dose. In 6 that grew an oxide or a nitride, it grew no metal, but nothing else either. For 7 precursors, its temperatures of decomposition were a mean 219 K from the published ones (42% of the absolute temperature; +162 K with its sign), or 120 K (23%; +40 K) if their carbon can become graphite, against 85 K for guessing their median. Many of the published ones are only upper bounds, and one is disputed. On the old cases, which are no test of the changes, it grew the metal in 19 of the 24 that did (RPBE in 4, and rev-vdW-DF2 in 2 if every adsorbate crowds every other), and wrongly in 3 of the 11 that didn't. It was off by 78 K (16%; +58 K) in 18 lowest reported temperatures of growth, against 47 K for guessing, and by 267 K (50%; +255 K) in 8 of decomposition, or 126 K (24%; +37 K) with graphite, against 86 K. Temperatures outside 50 to 650 °C count as those ends, and without graphite 9 of the 15 precursors didn't decompose below 650 °C. Most of the processes that grew the metal burn the ligands of Ru, Rh or Ir, and none confirms the model's growth from a chloride, or of a silicide or an aluminide. The model also missed our pass mark on published processes for Co, Cu, Ni, Pt, W and four nitrides, with no silicide or aluminide among them. They were listed beforehand, but the model was then changed after runs on closely related cycles, and a few weren't calculated. In rev-vdW-DF2 it grew the metal in 13 of 15 that did (7 if every adsorbate crowds every other, and 4 in RPBE), though two of those were only a Cu precursor's own decomposition. The count stayed at 13 until more of nitrogen's steps were added, which made it 14, but that came after these results had been seen, so the gain is no test. It grew the metal in just 2 of 12 more that had been set aside as poorer tests. It grew a conducting nitride in 2 of 10 that did, and only from 450 °C. Of 28 that gave an oxide, another nitride or nothing, it wrongly grew the conductor in 11 (4 with that crowding), and nothing in 14. With O₂ or O₃ as the only co-reactant, all 12 processes of Co, Cu, Ni and W really gave oxides, but it gave the metal in 7. It was off by a mean 122 K (23% of the absolute temperature; +89 K with its sign) in 11 lowest reported temperatures of growth, most of all on the nitrides, against 79 K for guessing their median. In 11 temperatures of decomposition, many only bounds and none on Cu or Ni, it was off by 264 K (51%; +264 K), or 135 K (26%; +84 K) with graphite, against 66 K. Those figures count as 650 °C the 2 that didn't grow below that, and the 7 that didn't decompose (1 with graphite)."], "members": [{"member": "Rh(C2H4)2(acac)", "note": "No temperature can be given in RPBE. The precursor's carbon has no sink in the model's main runs, so any that stays shuts the face, and limits the growth by assumption. A lack of deposition by the precursor alone, or a window's upper end, is therefore no sign that it's stable. In the other limit, if its carbon can also become graphite with no barrier, which may be too easy, the precursor alone first goes on depositing at 175 °C in rev-vdW-DF2. Only bare C atoms and chains become graphite, so any other fragments can jam the face, and delay that by over 100 K.", "rev-vdW-DF2": 448.0, "r²SCAN+rVV10": 473.0, "optB88-vdW": 423.0}, {"member": "Rh(acac)(CO)2", "note": "The precursor's carbon has no sink in the model's main runs, so any that stays shuts the face, and limits the growth by assumption. A lack of deposition by the precursor alone, or a window's upper end, is therefore no sign that it's stable. In the other limit, if its carbon can also become graphite with no barrier, which may be too easy, the precursor alone first goes on depositing at 125 °C in rev-vdW-DF2. Only bare C atoms and chains become graphite, so any other fragments can jam the face, and delay that by over 100 K. Near or below the simulated amounts of C*, DFT's layers rebuild the face or react, so their saturation is unsure, and a real face may go on reacting.", "rev-vdW-DF2": 398.0, "r²SCAN+rVV10": 448.0, "optB88-vdW": 448.0, "RPBE": 398.0}, {"member": "Rh(acac)(cod)", "note": "No temperature can be given in RPBE. The precursor's carbon has no sink in the model's main runs, so any that stays shuts the face, and limits the growth by assumption. A lack of deposition by the precursor alone, or a window's upper end, is therefore no sign that it's stable. In the other limit, if its carbon can also become graphite with no barrier, which may be too easy, the precursor alone first goes on depositing at 275 °C in rev-vdW-DF2. Only bare C atoms and chains become graphite, so any other fragments can jam the face, and delay that by over 100 K. Near or below the simulated amounts of C*, DFT's layers rebuild the face or react, so their saturation is unsure, and a real face may go on reacting.", "rev-vdW-DF2": 548.0, "r²SCAN+rVV10": 598.0, "optB88-vdW": 548.0}, {"member": "Rh(acac)3", "note": "No temperature can be given in RPBE. The precursor's carbon has no sink in the model's main runs, so any that stays shuts the face, and limits the growth by assumption. A lack of deposition by the precursor alone, or a window's upper end, is therefore no sign that it's stable. In the other limit, if its carbon can also become graphite with no barrier, which may be too easy, the precursor alone first goes on depositing at 225 °C in rev-vdW-DF2. Only bare C atoms and chains become graphite, so any other fragments can jam the face, and delay that by over 100 K.", "rev-vdW-DF2": 498.0, "r²SCAN+rVV10": 523.0, "optB88-vdW": 473.0}, {"member": "Rh(hfac)(CO)2", "note": "No temperature can be given in rev-vdW-DF2, r²SCAN+rVV10, optB88-vdW and RPBE. The precursor's carbon has no sink in the model's main runs, so any that stays shuts the face, and limits the growth by assumption. A lack of deposition by the precursor alone, or a window's upper end, is therefore no sign that it's stable. In the other limit, if its carbon can also become graphite with no barrier, which may be too easy, the precursor alone still stops up to 650 °C in rev-vdW-DF2. Other residues, or fragments that don't reach bare C, can still shut the face, so that is no sign of stability either."}, {"member": "[RhCl(CO)2]2", "note": "The precursor's carbon has no sink in the model's main runs, so any that stays shuts the face, and limits the growth by assumption. A lack of deposition by the precursor alone, or a window's upper end, is therefore no sign that it's stable. In the other limit, if its carbon can also become graphite with no barrier, which may be too easy, the precursor alone first goes on depositing at 200 °C in rev-vdW-DF2. Only bare C atoms and chains become graphite, so any other fragments can jam the face, and delay that by over 100 K. RhCl3 (which is assumed to be as volatile as RhI3) leaves as fast as its vapour pressure in the model allows at 475 to 575 °C in rev-vdW-DF2; 550 to 650 °C in r²SCAN+rVV10; 525 to 650 °C in optB88-vdW. That rate is an upper bound, and the pressure can be several powers of ten off, so any etching, onset or end of growth there is unsure.", "rev-vdW-DF2": 473.0, "r²SCAN+rVV10": 548.0, "optB88-vdW": 473.0, "RPBE": 448.0}], "agreement": {"margin": 25.0, "all methods but RPBE": {"on_each_member's_sign": {"agree": 5, "disagree": 0}, "on_each_pair's_order": {"agree": 5, "disagree": 0, "too_close_to_tell": 5}}, "all methods": {"on_each_member's_sign": {"agree": 5, "disagree": 0}, "on_each_pair's_order": {"agree": 5, "disagree": 0, "too_close_to_tell": 5}}, "r²SCAN+rVV10 against rev-vdW-DF2": {"on_each_member's_sign": {"agree": 5, "disagree": 0}, "on_each_pair's_order": {"agree": 7, "disagree": 0, "too_close_to_tell": 3}, "mean_difference": 45.0, "mean_absolute_difference_as_percent_of_the_mean_size": 9.5, "mean_absolute_difference_in_changes_between_members_as_percent_of_their_mean_size": 35.7}, "optB88-vdW against rev-vdW-DF2": {"on_each_member's_sign": {"agree": 5, "disagree": 0}, "on_each_pair's_order": {"agree": 5, "disagree": 0, "too_close_to_tell": 5}, "mean_difference": 0.0, "mean_absolute_difference_as_percent_of_the_mean_size": 4.2, "mean_absolute_difference_in_changes_between_members_as_percent_of_their_mean_size": 50.0}, "RPBE against rev-vdW-DF2": {"on_each_member's_sign": {"agree": 2, "disagree": 0}, "on_each_pair's_order": {"agree": 1, "disagree": 0}, "mean_difference": -12.5, "mean_absolute_difference_as_percent_of_the_mean_size": 2.9, "mean_absolute_difference_in_changes_between_members_as_percent_of_their_mean_size": 33.3}}}, {"quantity": "the width of the film's window of self-limited growth up to 400 °C, in K (25 for each temperature in it)", "methods_and_checks": ["Our own mean-field simulations of thermal ALD on one face of the film, every 25 °C from 50 to 650 °C, with rate constants from plane-wave DFT: rev-vdW-DF2's structures and vibrations, and each functional's single points. Doses are 10 Pa of the precursor for 2 s and 100 Pa of each co-reactant for 10 s. optB88-vdW is close kin to rev-vdW-DF2, and RPBE has no dispersion, which can give a molecule a false barrier to landing. The model has only the film's own surface and buries free carbon only where a quantity says so, so it can miss the decomposition that ends a real window. It assumes that by-products never return, so that an uphill cycle can run, that a dose of Si or B limits itself, and that just one layer of a compound film can react in a cycle, and mixes freely. It also assumes that H and a co-reactant's own species don't crowd the precursor's, though in DFT's layers they do. Many windows rest on that, so a note gives rev-vdW-DF2's value with shared crowding where it differs. Each cycle has its own list of steps, whose choice can change a carbon-bearing precursor's growth hundreds of times, and decide whether there is any. A full layer can jam, since a step's products need their whole size in it, which can give a false lack of growth. Growth can be very sensitive to those sizes: making one residue 7% smaller cut one cycle's a hundredfold, and giving fragments that differ only in H their own sizes, in place of one, moved some onsets by over 200 K, in several functionals alike. Growth counts as the film's where it's near its composition, the precursor doesn't go on depositing with its residues, and no one foreign solid stays favoured, with over one atom a nm² of its foreign elements on the face, through all the doses (in unlimited growth, the precursor's) of the last cycle, or of most of the last ones where they swing. One usually is after some dose, so a real film may be impure. Growth doesn't count as self-limited where a longer dose of the precursor, or of a co-reactant with Al or Zn, was found to raise the deposit steeply, to several layers. All four functionals put every checked deposition from a halide, a carbonyl or RuO4 too far uphill, by about half of its enthalpy's mean size, so a lack of growth, or etching, may be false even where they agree. This model missed our pass mark against published processes (70% of each outcome right, and temperatures within 50 K, better than guessing their median and 75% in order). So did an earlier version, whose cases guided its changes. It ran at its own doses, on flat faces, and is fitted to no case, but wasn't built blind to any. Growth counted, self-limited or not, at any temperature that the paper tried, unless one foreign solid stayed favoured. The figures are rev-vdW-DF2's. Its new cases are too few for a pass. Of 6 processes that grew the metal, it grew it in 3, but all of those are just old cases with one more dose. In 6 that grew an oxide or a nitride, it grew no metal, but nothing else either. For 7 precursors, its temperatures of decomposition were a mean 219 K from the published ones (42% of the absolute temperature; +162 K with its sign), or 120 K (23%; +40 K) if their carbon can become graphite, against 85 K for guessing their median. Many of the published ones are only upper bounds, and one is disputed. On the old cases, which are no test of the changes, it grew the metal in 19 of the 24 that did (RPBE in 4, and rev-vdW-DF2 in 2 if every adsorbate crowds every other), and wrongly in 3 of the 11 that didn't. It was off by 78 K (16%; +58 K) in 18 lowest reported temperatures of growth, against 47 K for guessing, and by 267 K (50%; +255 K) in 8 of decomposition, or 126 K (24%; +37 K) with graphite, against 86 K. Temperatures outside 50 to 650 °C count as those ends, and without graphite 9 of the 15 precursors didn't decompose below 650 °C. Most of the processes that grew the metal burn the ligands of Ru, Rh or Ir, and none confirms the model's growth from a chloride, or of a silicide or an aluminide. The model also missed our pass mark on published processes for Co, Cu, Ni, Pt, W and four nitrides, with no silicide or aluminide among them. They were listed beforehand, but the model was then changed after runs on closely related cycles, and a few weren't calculated. In rev-vdW-DF2 it grew the metal in 13 of 15 that did (7 if every adsorbate crowds every other, and 4 in RPBE), though two of those were only a Cu precursor's own decomposition. The count stayed at 13 until more of nitrogen's steps were added, which made it 14, but that came after these results had been seen, so the gain is no test. It grew the metal in just 2 of 12 more that had been set aside as poorer tests. It grew a conducting nitride in 2 of 10 that did, and only from 450 °C. Of 28 that gave an oxide, another nitride or nothing, it wrongly grew the conductor in 11 (4 with that crowding), and nothing in 14. With O₂ or O₃ as the only co-reactant, all 12 processes of Co, Cu, Ni and W really gave oxides, but it gave the metal in 7. It was off by a mean 122 K (23% of the absolute temperature; +89 K with its sign) in 11 lowest reported temperatures of growth, most of all on the nitrides, against 79 K for guessing their median. In 11 temperatures of decomposition, many only bounds and none on Cu or Ni, it was off by 264 K (51%; +264 K), or 135 K (26%; +84 K) with graphite, against 66 K. Those figures count as 650 °C the 2 that didn't grow below that, and the 7 that didn't decompose (1 with graphite)."], "members": [{"member": "Rh(C2H4)2(acac)", "note": "The precursor's carbon has no sink in the model's main runs, so any that stays shuts the face, and limits the growth by assumption. A lack of deposition by the precursor alone, or a window's upper end, is therefore no sign that it's stable. In the other limit, if its carbon can also become graphite with no barrier, which may be too easy, the precursor alone first goes on depositing at 175 °C in rev-vdW-DF2. Only bare C atoms and chains become graphite, so any other fragments can jam the face, and delay that by over 100 K.", "rev-vdW-DF2": 0.0, "r²SCAN+rVV10": 0.0, "optB88-vdW": 0.0, "RPBE": 0.0}, {"member": "Rh(acac)(CO)2", "note": "The precursor's carbon has no sink in the model's main runs, so any that stays shuts the face, and limits the growth by assumption. A lack of deposition by the precursor alone, or a window's upper end, is therefore no sign that it's stable. In the other limit, if its carbon can also become graphite with no barrier, which may be too easy, the precursor alone first goes on depositing at 125 °C in rev-vdW-DF2. Only bare C atoms and chains become graphite, so any other fragments can jam the face, and delay that by over 100 K. Near or below the simulated amounts of C*, DFT's layers rebuild the face or react, so their saturation is unsure, and a real face may go on reacting.", "rev-vdW-DF2": 0.0, "r²SCAN+rVV10": 0.0, "optB88-vdW": 0.0, "RPBE": 0.0}, {"member": "Rh(acac)(cod)", "note": "The precursor's carbon has no sink in the model's main runs, so any that stays shuts the face, and limits the growth by assumption. A lack of deposition by the precursor alone, or a window's upper end, is therefore no sign that it's stable. In the other limit, if its carbon can also become graphite with no barrier, which may be too easy, the precursor alone first goes on depositing at 275 °C in rev-vdW-DF2. Only bare C atoms and chains become graphite, so any other fragments can jam the face, and delay that by over 100 K. Near or below the simulated amounts of C*, DFT's layers rebuild the face or react, so their saturation is unsure, and a real face may go on reacting.", "rev-vdW-DF2": 0.0, "r²SCAN+rVV10": 0.0, "optB88-vdW": 0.0, "RPBE": 0.0}, {"member": "Rh(acac)3", "note": "The precursor's carbon has no sink in the model's main runs, so any that stays shuts the face, and limits the growth by assumption. A lack of deposition by the precursor alone, or a window's upper end, is therefore no sign that it's stable. In the other limit, if its carbon can also become graphite with no barrier, which may be too easy, the precursor alone first goes on depositing at 225 °C in rev-vdW-DF2. Only bare C atoms and chains become graphite, so any other fragments can jam the face, and delay that by over 100 K.", "rev-vdW-DF2": 0.0, "r²SCAN+rVV10": 0.0, "optB88-vdW": 0.0, "RPBE": 0.0}, {"member": "Rh(hfac)(CO)2", "note": "The precursor's carbon has no sink in the model's main runs, so any that stays shuts the face, and limits the growth by assumption. A lack of deposition by the precursor alone, or a window's upper end, is therefore no sign that it's stable. In the other limit, if its carbon can also become graphite with no barrier, which may be too easy, the precursor alone still stops up to 650 °C in rev-vdW-DF2. Other residues, or fragments that don't reach bare C, can still shut the face, so that is no sign of stability either.", "rev-vdW-DF2": 0.0, "r²SCAN+rVV10": 0.0, "optB88-vdW": 0.0, "RPBE": 0.0}, {"member": "[RhCl(CO)2]2", "note": "The precursor's carbon has no sink in the model's main runs, so any that stays shuts the face, and limits the growth by assumption. A lack of deposition by the precursor alone, or a window's upper end, is therefore no sign that it's stable. In the other limit, if its carbon can also become graphite with no barrier, which may be too easy, the precursor alone first goes on depositing at 200 °C in rev-vdW-DF2. Only bare C atoms and chains become graphite, so any other fragments can jam the face, and delay that by over 100 K. RhCl3 (which is assumed to be as volatile as RhI3) leaves as fast as its vapour pressure in the model allows at 475 to 575 °C in rev-vdW-DF2; 550 to 650 °C in r²SCAN+rVV10; 525 to 650 °C in optB88-vdW. That rate is an upper bound, and the pressure can be several powers of ten off, so any etching, onset or end of growth there is unsure. At 125 to 200 °C in rev-vdW-DF2; 150 to 275 °C in r²SCAN+rVV10; 125 to 200 °C in optB88-vdW; 75 to 175 °C in RPBE growth counts as unlimited only because it's over 30 atoms a nm². It may be saturated, since one layer of Si or B can reduce about 70. At 50 °C in RPBE the cycles don't settle, but swing, and their mean is given. Such swings need the model's uniform layer, and may not be real.", "rev-vdW-DF2": 0.0, "r²SCAN+rVV10": 0.0, "optB88-vdW": 0.0, "RPBE": 0.0}, {"member": "[RhCl(PF3)2]2", "note": "At 75 to 200 °C in rev-vdW-DF2; 50 to 250 °C in r²SCAN+rVV10; 50 to 225 °C in optB88-vdW; 100 to 350 °C in RPBE growth counts as unlimited only because it's over 30 atoms a nm². It may be saturated, since one layer of Si or B can reduce about 70. Growth counts as self-limited at 225 to 400 °C in rev-vdW-DF2; 275 to 500 °C in r²SCAN+rVV10; 250 to 400 °C in optB88-vdW, though it's unlimited at a lower temperature. Only thresholds tell the two apart, so it may still rise in step with the dose.", "rev-vdW-DF2": 0.0, "r²SCAN+rVV10": 0.0, "optB88-vdW": 75.0, "RPBE": 0.0}], "agreement": {"margin": 25.0, "all methods but RPBE": {"on_each_member's_sign": {"agree": 0, "disagree": 0, "too_close_to_tell": 7}, "on_each_pair's_order": {"agree": 0, "disagree": 0, "too_close_to_tell": 21}}, "all methods": {"on_each_member's_sign": {"agree": 0, "disagree": 0, "too_close_to_tell": 7}, "on_each_pair's_order": {"agree": 0, "disagree": 0, "too_close_to_tell": 21}}, "r²SCAN+rVV10 against rev-vdW-DF2": {"on_each_member's_sign": {"agree": 0, "disagree": 0, "too_close_to_tell": 7}, "on_each_pair's_order": {"agree": 0, "disagree": 0, "too_close_to_tell": 21}, "mean_difference": 0.0, "mean_absolute_difference_as_percent_of_the_mean_size": null, "mean_absolute_difference_in_changes_between_members_as_percent_of_their_mean_size": null}, "optB88-vdW against rev-vdW-DF2": {"on_each_member's_sign": {"agree": 0, "disagree": 0, "too_close_to_tell": 7}, "on_each_pair's_order": {"agree": 0, "disagree": 0, "too_close_to_tell": 21}, "mean_difference": 10.7, "mean_absolute_difference_as_percent_of_the_mean_size": null, "mean_absolute_difference_in_changes_between_members_as_percent_of_their_mean_size": null}, "RPBE against rev-vdW-DF2": {"on_each_member's_sign": {"agree": 0, "disagree": 0, "too_close_to_tell": 7}, "on_each_pair's_order": {"agree": 0, "disagree": 0, "too_close_to_tell": 21}, "mean_difference": 0.0, "mean_absolute_difference_as_percent_of_the_mean_size": null, "mean_absolute_difference_in_changes_between_members_as_percent_of_their_mean_size": null}}}]}